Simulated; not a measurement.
{"reaction": "SiH2I2 + HCOOH → SiH2IOCHO + HI", "what": "Protolysis in the gas: the HCOO of HCOOH takes the place of I on Si, and that leaves with its H.", "about": "One reaction of two uncharged molecules in the gas. The first is a precursor for atomic layer or chemical vapour deposition, a fragment of one or the product of its earlier exchanges, and the other a co-reactant, etchant, by-product or radical that it may meet. Such reactions run where doses overlap, and are only analogues of those on a surface. The reaction was listed by rule, so the same pair may react faster in another way, and its molecules may never have been made. Each is taken as a monomer, though some, such as BH3 and many of Al's, dimerise. Formulas show which atoms are joined, and no multiple bonds.", "method": {"program": "PySCF 2.15.1, in Gaussian basis sets with density fitting. Elements beyond Kr have scalar-relativistic core potentials, and lighter ones no relativity.", "search": "The learned potential OrbMol-v2 searched each molecule's shapes, conformers and spins. It sought the path from random guesses with the bonds half made, and by drawing the free molecules together, and followed each saddle down on both sides. Isomers of one complex are taken to interconvert freely.", "structures": "The lowest few forms of each molecule and the lowest path's saddles were relaxed in ωB97X-D3(BJ), in def2-TZVP with def2-SVP on C and H. So were that path's intermediates, and the reactants' complex and the deepest one where the potential binds them by over 34 kJ/mol, in one whole spin. That functional also gave the harmonic vibrations (by finite differences), the dipoles, the Mayer bond orders and the Hirshfeld charges, whose free atoms are spherical, spin-restricted Hartree–Fock ones.", "energies": "Single points on those structures in def2-TZVPD, with no counterpoise correction. ωB97M-V is the main method, and each molecule has the spin that is lowest in it. Open shells are unrestricted, and so is a singlet saddle, pair's complex or molecule with a partly filled d shell, where ωB97X-D3(BJ) finds that lower. Those states were tested for stability only in that functional, from which the others start. The d⁰ molecules of Cr, Ru and Os were tested too, unless a doubt says otherwise, but are taken as open shells only where all four functionals prefer that by 8 kJ/mol or more, since exact exchange favours it. Other singlet molecules are restricted and untested. r²SCAN has no exact exchange, and usually puts barriers too low. Spin–orbit coupling is left out, but for the levels of free O, OH and halogen atoms, which are from separate first-order PBE0 runs in our DFT code.", "CCSD(T)": "On restricted Hartree–Fock orbitals with a frozen core, in def2-TZVPP, plus MP2's change on going to def2-QZVPP. It isn't extrapolated to a complete basis. Transition metals' outer s and p shells, and the d shells of Ga to Br and In to I, are correlated in these valence bases with no counterpoise correction, which overbinds their saddles and complexes (by up to 26 kJ/mol, or 39%, in a few tests in MP2).", "thermal_terms": "Ideal gases at 1 bar, of rigid rotors with unscaled harmonic vibrations, each in one conformer. The entropy of modes under about 100 cm⁻¹ is damped by Grimme's formula. All the methods share these terms.", "rates": "Transition-state theory from the free reactants over each saddle, with Eckart's tunnelling. That is in series with their meeting, as hard spheres 5 Å across, and with the products' parting, by detailed balance with such a meeting (or for a single product, with its falling apart at kT/h). They're forward rates, in the limit of high pressure, with any complex in a steady state. An error of 10 kJ/mol changes one eightfold at 300 °C. The shared entropies' error can be tenfold too, and isn't in the spread."}, "known_errors": ["Against measurements on small molecules, ωB97M-V missed three of our five marks. Its reaction enthalpies are off by 7 kJ/mol on average (8%) in 27 cases with no transition metal, which passed, and by 20 (24%) in 14 with one, which missed. Its 16 rates of abstraction are off threefold on average, which passed. Its 12 other rates are off twentyfold, and their changes between like cases by 106%, which missed. The worst are its only two of transition metals: Ti(NMe2)4 with NH3 is ten million times too slow, for no known reason, and Fe(CO)4 with H2, which changes spin, 20,000 times too fast. Its 20 activation energies are off by 7 kJ/mol (42%), which missed. In that order CCSD(T), which lacks that Ti case, is off by 6%, 16%, elevenfold, eightfold and 21%. Four more cases have no calculated rate. Nearly all the rates are of silanes and germanes, and none is of Mo, W, Ru, Rh or Ir, nor of an exchange between centres, a silylation, an addition to an oxo or a transfer of O.", "In 47 random cases with a rate, most of them small, a separate search from other random starts gave one over ten times higher in 1 (2%), by 300,000 times, and over ten times lower in 2.", "DFT refines only the potential's lowest saddle for a stage, unless that fails. "], "molecules": {"SiH2I2": {"spin": "singlet", "reacting_bonds": ["Si–I 2.41 Å, order 1.18"], "charges_e": ["Si +0.24"], "dipole_D": 0.84, "symmetry_number": 2}, "HCOOH": {"spin": "singlet", "reacting_bonds": ["H–O 0.97 Å, order 0.95"], "dipole_D": 1.52, "symmetry_number": 1}, "SiH2IOCHO": {"spin": "singlet", "reacting_bonds": ["Si–O 1.68 Å, order 1.00; summed over that group's 2 donor atoms, 1.08"], "charges_e": ["Si +0.37"], "dipole_D": 1.9, "symmetry_number": 1}, "HI": {"spin": "singlet", "reacting_bonds": ["H–I 1.61 Å, order 0.99"], "dipole_D": 0.51, "symmetry_number": 1}}, "reaction_enthalpy_at_298_K_kJ_mol": {"ωB97M-V": -9.9, "PW6B95-D3(BJ)": -3.2, "PBE0-D3(BJ)": 4.3, "r²SCAN-D4": -5.7, "CCSD(T)": -9.2, "range": "14.2 kJ/mol, of values near zero", "signs": "differ"}, "of_which_zero_point_kJ_mol": -11.9, "reaction_entropy_at_298_K_J_mol_K": -12.0, "ωB97M-V_reaction_free_energy_at_1_bar_kJ_mol": {"100 °C": -5.3, "200 °C": -4.1, "300 °C": -3.1, "400 °C": -2.1}, "paths": [{"whole_spin": "singlet", "tries": 192, "path": "The lowest found. A lower one may exist.", "stages": [{"saddle_between": "the reactants' complex and the products' complex, by descents in DFT", "imaginary_mode_cm-1": "102i", "enthalpy_over_the_free_reactants_at_298_K_kJ_mol": {"ωB97M-V": 61.4, "PW6B95-D3(BJ)": 61.6, "PBE0-D3(BJ)": 56.1, "r²SCAN-D4": 53.5, "CCSD(T)": 67.5, "range": "14.0 kJ/mol, 23% of their mean size", "signs": "agree"}, "of_which_zero_point_kJ_mol": 5.1, "entropy_at_298_K_J_mol_K": -174.3, "parting": ["Si–I 2.65 Å, order 0.79", "H–O 1.01 Å, order 0.83"], "forming": ["Si–O 1.88 Å, order 0.61", "H–I 2.34 Å, order 0.21"], "charge_on_the_first_reactants_atoms_e": -0.27, "structure_Å": "I 0.00 0.00 0.00; Si -0.48 -1.89 1.60; H 0.31 -3.02 1.09; H 0.09 -1.13 2.73; I -1.82 -3.19 3.48; O -2.01 -2.14 0.55; C -3.21 -1.82 0.62; H -3.82 -1.84 -0.30; O -3.84 -1.44 1.67; H -3.30 -1.67 2.49"}]}], "rates": {"°C": [100, 200, 300, 400], "log10_rate_constant_cm3_per_molecule_and_s": {"ωB97M-V": [-24.1, -22.1, -20.8, -19.8], "PW6B95-D3(BJ)": [-24.2, -22.1, -20.8, -19.8], "PBE0-D3(BJ)": [-23.4, -21.5, -20.3, -19.4], "r²SCAN-D4": [-23.0, -21.3, -20.1, -19.2], "CCSD(T)": [-25.0, -22.8, -21.3, -20.3], "range": [2.0, 1.5, 1.2, 1.1]}, "ωB97M-V_log10_chance_per_collision": [-14.7, -12.7, -11.4, -10.5], "ωB97M-V_limited_at_300_°C_by": "a saddle", "ωB97M-V_tunnelling_factor_at_the_highest_saddle": [1.0, 1.0, 1.0, 1.0]}, "run_times": ["search over shapes, conformers and spins, with the learned potential OrbMol-v2, 4 runs (2 to 8 atoms): 7 to 32 s each on 4 vCPUs (AMD EPYC, Intel Xeon).", "ωB97X-D3(BJ) relaxations and vibrations, and single points in four functionals, in PySCF, 3 runs (2 to 5 atoms): 11 to 118 s each on 4 vCPUs (AMD EPYC).", "ωB97X-D3(BJ) relaxations and vibrations, and single points in four functionals, in PySCF (8 atoms): 384 s on 8 vCPUs (Intel Xeon).", "search for a reaction's path, with the learned potential OrbMol-v2, 2 runs (10 atoms): 200 to 365 s each on 16 vCPUs (AMD EPYC).", "ωB97X-D3(BJ) saddle search and vibrations, and single points in four functionals, in PySCF (10 atoms): 1,952 s on 8 vCPUs (Intel Xeon).", "CCSD(T) in a triple-zeta basis, and MP2 in that and a quadruple-zeta one, in PySCF (10 atoms): 1,511 s on 16 vCPUs (AMD EPYC).", "CCSD(T) in a triple-zeta basis, and MP2 in that and a quadruple-zeta one, in PySCF, 2 runs (5 to 8 atoms): 122 to 331 s each on 8 vCPUs (AMD EPYC, Intel Xeon).", "CCSD(T) in a triple-zeta basis, and MP2 in that and a quadruple-zeta one, in PySCF, 2 runs (2 to 5 atoms): 5 to 26 s each on 4 vCPUs (AMD EPYC)."]}